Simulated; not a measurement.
{"series": "Covers on the 1.18 nm (111) film of Al3Sc (L12)", "what_changes": "the element on its upper face, at 3.5 atoms per nm²", "about": "These values are gathered from the members' own records, and the series may have further members that aren't given here. A pair of members is compared in the methods that have both. The methods disagree on it if two put it in opposite orders, each by more than any stated margin, and it's otherwise too close to tell if one is within that margin. Signs are counted likewise. A percentage is null where the mean size is within the margin. Agreement between methods doesn't show that they're right.", "quantities": [{"quantity": "the change in the ballistic conductance along [10-1], in % of the bare film's", "methods_and_checks": [{"for": ["Cl"], "about": "Plane-wave DFT in VASP, for perfect, free-standing cuts through the crystal, relaxed in r²SCAN, and scaled to each other method's lattice. The cover has one atom in each repeat of the bare film, or 3.5 per nm². It's perfectly ordered, so it changes the bands but scatters nothing. Its atoms lie 5.8 Å apart, in rows that are 5.0 Å apart and run at 0° to [10-1] and 90° to [1-21]. Sizes are nominal. The ballistic conductance counts the open channels at 300 K, and isn't a resistivity. It hasn't been checked against measurements."}, {"for": ["F", "H", "N", "O"], "about": "Plane-wave DFT in VASP, for perfect, free-standing cuts through the crystal, relaxed in r²SCAN, and scaled to each other method's lattice. The cover has one atom in each repeat of the bare film, or 3.5 per nm². It's perfectly ordered, so it changes the bands but scatters nothing. Its atoms lie 5.8 Å apart, in rows that are 5.0 Å apart and run at 60° to [10-1] and 30° to [1-21]. Sizes are nominal. The ballistic conductance counts the open channels at 300 K, and isn't a resistivity. It hasn't been checked against measurements."}], "members": [{"member": "Cl", "r²SCAN": -17.0, "PBEsol": -16.0, "RPBE": -19.0}, {"member": "F", "r²SCAN": -7.0, "PBEsol": -9.0, "RPBE": -10.0}, {"member": "H", "r²SCAN": -4.0, "PBEsol": -5.0, "RPBE": -5.0}, {"member": "N", "r²SCAN": -11.0, "PBEsol": -13.0, "RPBE": -13.0}, {"member": "O", "r²SCAN": -8.0, "PBEsol": -6.0, "RPBE": -9.0}], "agreement": {"margin": 3.0, "all methods": {"on_each_member's_sign": {"agree": 5, "disagree": 0}, "on_each_pair's_order": {"agree": 4, "disagree": 0, "too_close_to_tell": 6}}, "PBEsol against r²SCAN": {"on_each_member's_sign": {"agree": 5, "disagree": 0}, "on_each_pair's_order": {"agree": 5, "disagree": 0, "too_close_to_tell": 5}, "mean_difference": -0.4, "mean_absolute_difference_as_percent_of_the_mean_size": 17.0, "mean_absolute_difference_in_changes_between_members_as_percent_of_their_mean_size": 36.7}, "RPBE against r²SCAN": {"on_each_member's_sign": {"agree": 5, "disagree": 0}, "on_each_pair's_order": {"agree": 6, "disagree": 0, "too_close_to_tell": 4}, "mean_difference": -1.8, "mean_absolute_difference_as_percent_of_the_mean_size": 19.1, "mean_absolute_difference_in_changes_between_members_as_percent_of_their_mean_size": 16.7}}}, {"quantity": "the change in the ballistic conductance along [1-21], in % of the bare film's", "methods_and_checks": [{"for": ["Cl"], "about": "Plane-wave DFT in VASP, for perfect, free-standing cuts through the crystal, relaxed in r²SCAN, and scaled to each other method's lattice. The cover has one atom in each repeat of the bare film, or 3.5 per nm². It's perfectly ordered, so it changes the bands but scatters nothing. Its atoms lie 5.8 Å apart, in rows that are 5.0 Å apart and run at 0° to [10-1] and 90° to [1-21]. Sizes are nominal. The ballistic conductance counts the open channels at 300 K, and isn't a resistivity. It hasn't been checked against measurements."}, {"for": ["F", "H", "N", "O"], "about": "Plane-wave DFT in VASP, for perfect, free-standing cuts through the crystal, relaxed in r²SCAN, and scaled to each other method's lattice. The cover has one atom in each repeat of the bare film, or 3.5 per nm². It's perfectly ordered, so it changes the bands but scatters nothing. Its atoms lie 5.8 Å apart, in rows that are 5.0 Å apart and run at 60° to [10-1] and 30° to [1-21]. Sizes are nominal. The ballistic conductance counts the open channels at 300 K, and isn't a resistivity. It hasn't been checked against measurements."}], "members": [{"member": "Cl", "r²SCAN": -19.0, "PBEsol": -19.0, "RPBE": -21.0}, {"member": "F", "r²SCAN": -15.0, "PBEsol": -14.0, "RPBE": -15.0}, {"member": "H", "r²SCAN": -8.0, "PBEsol": -8.0, "RPBE": -10.0}, {"member": "N", "r²SCAN": -11.0, "PBEsol": -13.0, "RPBE": -14.0}, {"member": "O", "r²SCAN": -10.0, "PBEsol": -8.0, "RPBE": -10.0}], "agreement": {"margin": 3.0, "all methods": {"on_each_member's_sign": {"agree": 5, "disagree": 0}, "on_each_pair's_order": {"agree": 6, "disagree": 0, "too_close_to_tell": 4}}, "PBEsol against r²SCAN": {"on_each_member's_sign": {"agree": 5, "disagree": 0}, "on_each_pair's_order": {"agree": 6, "disagree": 0, "too_close_to_tell": 4}, "mean_difference": 0.2, "mean_absolute_difference_as_percent_of_the_mean_size": 7.9, "mean_absolute_difference_in_changes_between_members_as_percent_of_their_mean_size": 33.3}, "RPBE against r²SCAN": {"on_each_member's_sign": {"agree": 5, "disagree": 0}, "on_each_pair's_order": {"agree": 6, "disagree": 0, "too_close_to_tell": 4}, "mean_difference": -1.4, "mean_absolute_difference_as_percent_of_the_mean_size": 11.1, "mean_absolute_difference_in_changes_between_members_as_percent_of_their_mean_size": 29.6}}}]}